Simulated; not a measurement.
{"formula": "ZrTiTe", "space_group": "Pnma", "property": "orbital make-up of the electronic states", "method": {"name": "r²SCAN, with Löwdin's projections of the states", "program": "our DFT code", "known_error": "In our tests on 61 crystals, our DFT code and VASP agreed within 0.05 eV on a centre and 1 point on a share nine times in ten, but another choice of orbitals often changes a share by 10 to 60% of itself, and typically moves a centre by 0.1 eV, or by 0.3 for an early metal's d and 0.7 for a metal's p."}, "notes": ["Our DFT code projects the states on free atoms' orbitals, made orthogonal by Löwdin's method, and our own script averages over energy, so counts and shares are approximate.", "A shell's centre is the mean energy of the middle 80% of its filled states, over all its element's atoms, and its marks are the means around their 10% and 90% points. Its count includes its share of the bonds, so a formally empty shell has one too.", "Energies are from the Fermi level, and states are counted down to −17 eV. A shell may have gaps between its marks, so its centre is a mean and needn't be a level. Weight in a distant band can pull a mark far out, and the centre too.", "Densities of states are of both spins, and are converged to about 5%, except beside narrow peaks and in dips. Those at the Fermi level are averaged over about 0.1 eV, so beside a steep edge they take in its tail.", "The rest of the states lies in shells that aren't named, such as most elements' outer s, or in no orbital, as between the atoms. Most metals' empty p shells aren't projected on, so their neighbours' counts and shares take in part of that weight.", "These states are calculated without spin–orbit coupling, which would split Te 5p."], "structure": {"cell": {"a": 7.211, "b": 3.835, "c": 8.796}, "sites": [["Zr", "4c", 0.0515, 0.25, 0.169], ["Ti", "4c", 0.132, 0.25, 0.5629], ["Te", "4c", 0.2525, 0.25, 0.8637]], "relaxed_in": "r²SCAN", "starting_structure": "a guess, made by putting other elements into another crystal's structure, and relaxing or resizing it with learned potentials"}, "values": {"filled_shells": {"Zr 4d": {"electrons_per_atom": 3.4, "centre_eV": -2.27, "lower_mark_eV": -6.6, "upper_mark_eV": -0.5}, "Ti 3d": {"electrons_per_atom": 3.2, "centre_eV": -1.51, "lower_mark_eV": -5.2, "upper_mark_eV": -0.4}, "Te 5s": {"electrons_per_atom": 1.6, "centre_eV": -13.46, "lower_mark_eV": -13.9, "upper_mark_eV": -12.4}, "Te 5p": {"electrons_per_atom": 4.2, "centre_eV": -5.4, "lower_mark_eV": -6.7, "upper_mark_eV": -4.1}}, "states_at_the_fermi_level_per_eV_per_atom": 0.42, "mean_states_per_eV_per_atom_in_ranges_from_the_fermi_level": {"−1.5 to 0 eV": 0.79, "−0.3 to 0 eV": 0.52, "0 to 0.3 eV": 0.44, "0 to 1.5 eV": 0.83}, "shares_at_the_fermi_level_percent": {"Zr 4d": 45, "Ti 3d": 43, "Te 5p": 3, "Te 5s": 1, "the rest": 8}, "states_at_the_fermi_level_per_eV_per_atom_of_its_element": {"Zr 4d": 0.57, "Ti 3d": 0.55, "Te 5s": 0.007, "Te 5p": 0.041}}, "ground_state": {"method": "r²SCAN", "program": "our DFT code", "energy_above_hull_meV_per_atom": 0, "magnetic_order": "none"}, "notes_on_the_results": {"notes": ["Within 1.5 eV of the Fermi level the density of states, per eV and atom and averaged over about 0.1 eV, is highest (1.29) at the upper end of that range. Within 1.5 eV of the Fermi level it is lowest (0.35) at +0.10 eV."]}, "run_times": {"this_property": ["Our DFT code, r²SCAN single point with density of states (12 atoms, 180 k-points, 1,224-point k-mesh for the density of states): 35 s on 16 vCPUs (AMD EPYC)."]}}